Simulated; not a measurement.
{"film": "amorphous In–Ga–Zn oxide (In:Ga:Zn = 1:3:2)", "defect": "an oxygen vacancy", "series": "Oxygen vacancies in amorphous In–Ga–Zn oxide (In:Ga:Zn = 1:3:2), from site to site", "method": "Plane-wave PAW DFT in our DFT code, at the one k-point (¼, ¼, ¼) and at the film's own fixed lattice. r²SCAN found the structures, with the middle of a smooth cutoff at 330 eV in the searches and then at 540 eV. HSE06, DD-PBE0 and HISS are single points at those structures, at 510 eV. DD-PBE0 has 1/ε∞ = 0.294 of exact exchange, by the film's calculated ε∞, and HISS is a double range-separated hybrid. An even number of electrons was relaxed without spin, and then tested for a lower magnetic state in r²SCAN, but in the hybrids only at saddles with a narrow gap. \"HSE06, relaxed\" is no single point, but has each structure converged again in HSE06. At each charge DFT relaxed starting structures about the site, and for a full shell that stayed there a learned potential proposed more. The lowest form at the site was taken, which needn't be the lowest in the cell. Where hops were searched, it then settled, step by step, into any lower minimum that it reaches with its electrons kept, either over less than 0.2 eV or, if that minimum is no hop away, by a way no higher than its lowest hop. Values are for the settled form unless they say otherwise. A vacancy lies at that O site of the perfect film which is left over when all O are matched to those by the least movement, so it can move while trapped electrons stay on some of the same metals. An ionised one often settles at another site, and its main level then includes that move. Annealing, which wasn't done, would let an ionised one find lower sites and the glass close up further about it, and so raise its levels. A hop moves an O or H by over 1.5 Å to another site, or changes what an H is bonded to. It keeps any trapped electrons at every minimum and saddle on its way, and in r²SCAN has a barrier back of at least 0.15 eV. Its barrier is r²SCAN's highest saddle over the start, with no zero-point energy or correction for images. Where it has several, those within 0.1 eV of that one were tested too, and some lower ones, as where its prefactor is large. Its rate adds the waiting time over any of them that lengthens the wait by a quarter or more in some method. An untested one may still be the slowest. A rate is along that one way, and counts no time in any minimum but the start. A hop's end may fall further. A single hop may be undone, so these aren't the activation energies of diffusion. Climbing-image nudged elastic bands (NEBs) ran towards the likeliest neighbouring minima. A saddle was sought at each hump, and any that converged was relaxed down both sides, until saddles, or NEBs with no hump, joined the two ends, or a few rounds had run. The lowest hops found are given, with each sort of end in turn. Rates are from harmonic transition-state theory with quantum modes and no thermal expansion, times Skodje and Truhlar's tunnelling factor for a parabolic barrier. A prefactor is one saddle's rate divided by exp(−barrier/kT), so it includes the zero-point energy, which the barrier leaves out. Every method's rate has r²SCAN's prefactor, in which any other mode within 15 cm⁻¹ of zero counts as 15. The modes are the whole cell's, at the lower cutoff. Structures and charges are r²SCAN's. In, Ga and Zn count as bonded to O within 2.65, 2.35 and 2.5 Å, and to H within 2.45, 2.2 and 2.25. A bond to O is broken or made if it passes that by 0.15 Å on both sides. Coordinates are in Å from the O, the vacant site, the H or the middle of two H.", "film's_making": "The film is modelled by 8 cubic, periodic and stoichiometric cells of 168 atoms, with no surface and no hydrogen of their own. A learned potential cooled each from a melt, at 10 K/ps from 1,900 to 700 K, at no pressure. r²SCAN relaxed the cells to zero pressure, though a cube keeps a shear stress of about 1 GPa, and aged them: it put a vacancy (neutral, and +2) or a proton at each O, or a hydride beside each metal atom, relaxed, undid that and relaxed again, and kept any form that was over 0.04 eV lower with no O–O or metal–metal bond. A wider search can still find lower ones. A sputtered or ALD film isn't made so, and its structure may differ.", "known_errors": "At 34 sites r²SCAN's search was repeated with twice the effort and another seed. Of their 50 lowest barriers, 37 stayed within 0.05 eV. The rest moved by a median of 24%, and three several-fold, mostly as the defect began in another form. At the full cutoff and with opposite finite differences, 12 hops' r²SCAN prefactors moved by 0.08 of a decade (root mean square; 20%), but the harmonic approximation itself wasn't tested. Converged again in cells eight times as large, in r²SCAN at the lower cutoff, 61 barriers moved by 0.10 eV (root mean square; 12% of their mean), and most where the defect rearranges the film widely. Nine more had saddles whose filled level lay over r²SCAN's conduction edge or within 0.3 eV of it, and at least four of those ionised. Even with their electrons kept at the defect, the nine fell by 25% on average (17% in HSE06 at those structures), and two by over 75%. At the same structures, 31 r²SCAN barriers differed in VASP by 0.05 eV (root mean square; 6%). Against the RPA at the same structures, 36 barriers of defects with H were on average 12% lower in r²SCAN, and 7 to 8% in HSE06 and DD-PBE0, while HISS's scattered by 12%. For 24 of bare vacancies, the root mean square difference was 5% in HSE06 and DD-PBE0, 10% in r²SCAN and 14% in HISS. ", "lab_check": "We found no measured barrier or rate that is known to be this defect's, so these values are unchecked. Models of films' anneals and transistors' drift that were built on like calculations have missed their tests against measurements.", "cell": {"atoms": "In12 Ga36 Zn24 O96", "side_Å": 12.78, "film's_density_g/cm³": 5.48}, "site": "cell 3, site 72 (In3Ga), an O that was chosen at random, apart from its cell's others", "charges": [{"charge": "+2", "start": {"vacant_O_site_in_the_perfect_film,_which_isn't_the_chosen_one": {"its_metals_(and_how_many_O_each_has)": "Zn at 1.93 Å (5 O), In at 2.10 Å (6 O), In at 2.12 Å (6 O)", "Bader_charge_e": -1.28, "electron's_potential_energy_over_the_mean_at_O_eV": 0.75}}, "search": "13 relaxations at neighbouring places, 41 NEBs and 51 saddles", "hops": [{"hop": "the vacancy moves", "saddles_on_the_way": 5, "at_the_highest": "a rearrangement on the way", "film's_change": {"furthest_move": "O by 2.06 Å", "move_over_0.5_Å": "10 O, 4 Ga and 3 Zn", "bonds_broken": "2 In–O, 6 Ga–O and 3 Zn–O", "bonds_made": "2 In–O, 5 Ga–O and 2 Zn–O"}, "saddle": {"its_unstable_mode_moves_most": "O", "moving_O's_metals": "Zn at 1.92 Å (5 O), In at 2.00 Å (5 O)", "atoms_within_3.5_Å_of_the_moving_O_xyz": "O 0.00 0.00 0.00; Zn -0.17 1.79 0.67; In 0.73 -0.88 -1.64; Ga -2.68 0.55 -0.68; O -2.34 1.61 0.87; In 2.39 -1.03 1.48; O 2.28 -1.88 -0.48; O -2.81 -1.22 -0.22; O -0.26 1.75 2.63; O -0.40 3.19 -0.75; Ga -1.91 -2.79 -0.24; O -0.17 -3.18 -1.17; O 2.47 0.04 -2.41", "imaginary_wavenumber_cm⁻¹": 141}, "end": {"metals_about_the_emptied_site": "Ga3"}, "end_over_the_start_eV": {"r²SCAN": -0.62, "HSE06": -0.76, "DD-PBE0": -0.87, "HISS": -1.11, "HSE06, relaxed": -0.76}, "barrier_eV": {"r²SCAN": 0.45, "HSE06": 0.26, "DD-PBE0": 0.16, "HISS": -0.07, "HSE06, relaxed": 0.26}, "barrier's_range_across_methods": {"eV": 0.52, "percent_of_their_mean": 243}, "zero-point_change_eV": 0.12, "other_saddles_that_slow_it": [{"over_r²SCAN's_highest_eV": {"r²SCAN": -0.05, "HSE06": -0.08, "DD-PBE0": -0.08, "HISS": -0.03}, "imaginary_wavenumber_cm⁻¹": 122, "zero-point_change_eV": 0.11, "prefactor_THz": {"100 °C": 0.0069, "250 °C": 0.011, "400 °C": 0.014}}], "rates": {"100 °C": {"prefactor_THz": 0.0093, "log10_of_the_rate_per_second": {"r²SCAN": 3.8, "HSE06": 6.4, "DD-PBE0": 7.8, "HSE06, relaxed": 6.4}, "range_in_decades": 4.0}, "250 °C": {"prefactor_THz": 0.017, "log10_of_the_rate_per_second": {"r²SCAN": 5.7, "HSE06": 7.6, "DD-PBE0": 8.6, "HSE06, relaxed": 7.6}, "range_in_decades": 2.9}, "400 °C": {"prefactor_THz": 0.021, "log10_of_the_rate_per_second": {"r²SCAN": 6.7, "HSE06": 8.2, "DD-PBE0": 9.0, "HSE06, relaxed": 8.2}, "range_in_decades": 2.3}}, "notes": ["No rate is given where the highest saddle counted, with its zero-point energy, is under 2kT, or where it would pass kT/h, as the theory then fails.", "Its rates count the other saddle given too, while the barrier and the prefactor beside them are those of r²SCAN's highest alone. A height over it is from single points at both saddles, as the search left them, with spin tested only at a narrow gap. Relaxed HSE06 takes HSE06's."]}, {"hop": "the vacancy moves", "saddles_on_the_way": 2, "film's_change": {"furthest_move": "O by 2.16 Å", "move_over_0.5_Å": "7 O, 3 Ga and 1 Zn", "bonds_broken": "1 In–O, 3 Ga–O and 3 Zn–O", "bonds_made": "2 In–O, 2 Ga–O and 3 Zn–O"}, "saddle": {"its_unstable_mode_moves_most": "O", "moving_O's_metals": "Ga at 1.89 Å (5 O), Zn at 2.06 Å (5 O), In at 2.12 Å (5 O)", "atoms_within_3.5_Å_of_the_moving_O_xyz": "O 0.00 0.00 0.00; Ga -0.79 -0.34 1.68; Zn -1.26 1.52 -0.57; In 1.26 -1.69 -0.22; Ga 1.75 1.67 0.29; O -1.22 1.56 1.50; O 2.46 0.17 -0.70; O 0.08 -2.21 1.47; O 0.60 2.63 -0.72; O 0.02 -0.03 3.30; O -2.48 -1.14 1.90; O 1.17 -2.36 -2.20", "imaginary_wavenumber_cm⁻¹": 105}, "end": {"metals_about_the_emptied_site": "InGa2"}, "end_over_the_start_eV": {"r²SCAN": 0.28, "HSE06": 0.24, "DD-PBE0": 0.17, "HISS": 0.03, "HSE06, relaxed": 0.25}, "barrier_eV": {"r²SCAN": 0.46, "HSE06": 0.39, "DD-PBE0": 0.32, "HISS": 0.19, "HSE06, relaxed": 0.39}, "barrier's_range_across_methods": {"eV": 0.27, "percent_of_their_mean": 78}, "zero-point_change_eV": 0.07, "rates": {"100 °C": {"prefactor_THz": 0.036, "log10_of_the_rate_per_second": {"r²SCAN": 4.3, "HSE06": 5.3, "DD-PBE0": 6.3, "HISS": 8.0, "HSE06, relaxed": 5.2}, "range_in_decades": 3.7}, "250 °C": {"prefactor_THz": 0.051, "log10_of_the_rate_per_second": {"r²SCAN": 6.3, "HSE06": 6.9, "DD-PBE0": 7.7, "HISS": 8.9, "HSE06, relaxed": 6.9}, "range_in_decades": 2.6}, "400 °C": {"prefactor_THz": 0.059, "log10_of_the_rate_per_second": {"r²SCAN": 7.3, "HSE06": 7.8, "DD-PBE0": 8.4, "HISS": 9.4, "HSE06, relaxed": 7.8}, "range_in_decades": 2.1}}}, {"hop": "the vacancy moves", "saddles_on_the_way": 3, "at_the_highest": "a rearrangement on the way", "film's_change": {"furthest_move": "O by 1.82 Å", "move_over_0.5_Å": "7 O, 2 Ga and 1 Zn", "bonds_broken": "4 In–O, 4 Ga–O and 5 Zn–O", "bonds_made": "1 In–O and 3 Ga–O"}, "saddle": {"its_unstable_mode_moves_most": "Ga", "moving_O's_metals": "Zn at 1.87 Å (4 O), Ga at 1.87 Å (4 O), In at 2.15 Å (5 O)", "atoms_within_3.5_Å_of_the_moving_O_xyz": "O 0.00 0.00 0.00; Zn -0.76 0.27 1.69; Ga 0.90 1.64 -0.09; In 0.12 -1.97 -0.84; O 1.22 1.70 1.72; O -1.73 -2.16 0.06; O -0.46 2.61 -0.90; O 2.05 -1.31 -1.57; Ga -1.97 1.76 -1.30; O -2.70 0.12 -1.46; O 2.53 1.61 -0.82; O -2.75 0.14 1.72; Zn 3.30 -0.05 -0.31; Ga -3.22 -0.82 0.11; O 1.53 -3.07 0.41", "imaginary_wavenumber_cm⁻¹": 62}, "end": {"metals_about_the_emptied_site": "InGaZn3"}, "end_over_the_start_eV": {"r²SCAN": 0.12, "HSE06": -0.12, "DD-PBE0": -0.24, "HISS": -0.61, "HSE06, relaxed": -0.11}, "barrier_eV": {"r²SCAN": 0.49, "HSE06": 0.32, "DD-PBE0": 0.25, "HISS": 0.0, "HSE06, relaxed": 0.32}, "barrier's_range_across_methods": {"eV": 0.49, "percent_of_their_mean": 176}, "zero-point_change_eV": 0.11, "other_saddles_that_slow_it": [{"over_r²SCAN's_highest_eV": {"r²SCAN": -0.18, "HSE06": -0.11, "DD-PBE0": -0.05, "HISS": 0.17}, "imaginary_wavenumber_cm⁻¹": 57, "zero-point_change_eV": 0.04, "prefactor_THz": {"100 °C": 0.3, "250 °C": 0.36, "400 °C": 0.39}}, {"over_r²SCAN's_highest_eV": {"r²SCAN": -0.21, "HSE06": -0.09, "DD-PBE0": -0.03, "HISS": 0.2}, "imaginary_wavenumber_cm⁻¹": 124, "zero-point_change_eV": 0.02, "prefactor_THz": {"100 °C": 3.4, "250 °C": 3.9, "400 °C": 4.1}}], "rates": {"100 °C": {"prefactor_THz": 0.097, "log10_of_the_rate_per_second": {"r²SCAN": 4.4, "HSE06": 6.6, "DD-PBE0": 7.5, "HISS": 9.2, "HSE06, relaxed": 6.6}, "range_in_decades": 4.7}, "250 °C": {"prefactor_THz": 0.17, "log10_of_the_rate_per_second": {"r²SCAN": 6.5, "HSE06": 8.1, "DD-PBE0": 8.7, "HISS": 9.9, "HSE06, relaxed": 8.1}, "range_in_decades": 3.3}, "400 °C": {"prefactor_THz": 0.22, "log10_of_the_rate_per_second": {"r²SCAN": 7.7, "HSE06": 8.9, "DD-PBE0": 9.3, "HISS": 10.3, "HSE06, relaxed": 8.9}, "range_in_decades": 2.6}}, "notes": ["Its rates count the other saddles given too, while the barrier and the prefactor beside them are those of r²SCAN's highest alone. A height over it is from single points at both saddles, as the search left them, with spin tested only at a narrow gap. Relaxed HSE06 takes HSE06's."]}]}, {"charge": "0", "start": {"vacant_O_site_in_the_perfect_film": {"its_metals_(and_how_many_O_each_has)": "Ga at 1.84 Å (4 O), In at 2.22 Å (6 O), In at 2.34 Å (6 O), In at 2.41 Å (6 O)", "Bader_charge_e": -1.3, "electron's_potential_energy_over_the_mean_at_O_eV": 0.02}, "trapped_electrons": {"of_the_highest_filled_level": "Ga with 3 O has 25% (and gains 0.79 e), In with 4 O has 12% (and gains 0.37 e)", "closest_of_those_metals": "Ga–In at 2.64 Å, against 3.06 in the perfect film"}}, "search": "13 relaxations at neighbouring places, 12 NEBs and 12 saddles", "ionising": "It can give electrons to the conduction band. In r²SCAN the lowest such way found has its top 1.37 eV over the start. That is only an upper bound, and has no rate, since the band lies well over its true edge at this k-point.", "hops": "None with a converged saddle and its electrons trapped all the way was found within about 3.5 eV, which doesn't show that there is none."}], "note_on_the_runs": "A run of rough relaxations has up to four, with the time of all and the steps of the longest.", "run_times": ["rough r²SCAN relaxations of a search, in our DFT code, 8 runs (167 atoms): 45 to 490 s each on 8 vCPUs (AMD EPYC).", "rough r²SCAN bands, with their saddles and descents, in our DFT code, 53 runs (167 atoms): 161 to 1,931 s each on 8 vCPUs (AMD EPYC, Intel Xeon).", "r²SCAN saddle search and single point, in our DFT code, 4 runs (167 atoms): 256 to 438 s each on 8 vCPUs (AMD EPYC, Intel Xeon).", "single points in HSE06, DD-PBE0, HISS, with the search for lower states, in our DFT code, 2 runs (167 atoms): 39 to 42 s each on one H100.", "HSE06 saddle search and single point, in our DFT code (167 atoms): 28 s on one H100.", "r²SCAN relaxation and single point, in our DFT code, 3 runs (167 atoms): 219 to 245 s each on 8 vCPUs (AMD EPYC).", "single points in HSE06, DD-PBE0, HISS, with the search for lower states, in our DFT code, 4 runs (167 atoms): 36 to 65 s each on one H200.", "HSE06 relaxation and single point, in our DFT code, 3 runs (167 atoms): 20 to 27 s each on one H200.", "the whole cell's rough r²SCAN force constants, by finite differences, in our DFT code, 3 runs (167 atoms): 156 to 178 s each on one H200.", "the whole cell's rough r²SCAN force constants, by finite differences, in our DFT code, 7 runs (167 atoms): 162 to 194 s each on one H100.", "HSE06 saddle search and single point, in our DFT code, 2 runs (167 atoms): 27 to 29 s each on one H200.", "single points in r²SCAN, HSE06, DD-PBE0, HISS, with the search for lower states, in our DFT code, 9 runs (167 atoms): 39 to 40 s each on one H100."]}